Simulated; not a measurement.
{"property": "how strain changes a point defect's energies", "host": "monoclinic HfO2", "formula": "HfO2", "defect": "an interstitial Mo", "symbol": "Mo_i", "method": "Plane-wave PAW DFT, in a supercell of 144 sites with one k-point away from Γ, Gaussian smearing of 0.01 eV and no symmetry, at 0 K and without vibrations, dispersion or spin–orbit coupling. Each charge starts from its own lowest site, structure and spin, which a search of many sites, rebonded shapes and random moves had found in r²SCAN and HSE06, without strain. HSE06 relaxed the atoms to 0.005 eV/Å without strain, and to 0.01 at each strain of the series. DD-r²SCAN and r²SCAN each moved the atoms again, without strain. Each method has its own lattice and elastic constants, and its cutoff's middle is 510 eV in HSE06, 570 eV in DD-r²SCAN and 570 eV in r²SCAN. DD-r²SCAN is a dielectric-dependent global hybrid on r²SCAN, whose 22.0% of exact exchange is the inverse of r²SCAN's optical permittivity. Each relaxed cell was searched for lower electronic states, with an open shell's net spin held. A strained one starts from the unstrained structure and magnetic order, so another form may come lower under strain. Dipoles come from the stress less the perfect supercell's, averaged over the defect's own symmetry. Charged formation energies have Kumagai and Oba's correction, with r²SCAN's static permittivity and its slope in the strain. Their dipoles take the band edge's own slope, in place of the program's estimated offset.", "known_error": "Against measurements, and as a share of their mean size, HSE06 missed the volumes of 12 dopants in Si, Ge, GaAs and diamond by 20% on average, the pressure shifts of 16 levels in Si, Ge, GaAs and InP by 19%, and the traceless dipoles of 6 defects in Si and diamond by 26%, with every clear sign right. Most of those levels' shifts are largely the band's own. No other host was checked, and so no oxide or nitride.", "definitions": "Strain and stress are positive in tension. The conventional cell's a lies along x and its b in the plane of x and y, and tensors are listed as xx, yy, zz, yz, xz and xy. The elastic dipole is minus the formation energy's slope in the strain, with the atoms' chemical potentials fixed. The relaxation volume is that energy's slope in the pressure, where 1 Å³ is 6.24 meV/GPa. It's the crystal's change of volume at a fixed number of sites. An atom's listed neighbours are only its nearest, and may leave out bonds that are over about a tenth longer. A charged defect's values depend on where its electrons go, and have the Fermi level tied to the valence band's top unless they name the conduction band. Where a strain splits either edge, dipoles and slopes take its mean, while the series takes the highest valence state and the lowest conduction one. Under biaxial strain the crystal is a film on the named plane with a free face, and under uniaxial stress a bar along the named direction with free sides, both by linear elasticity. The values hold only for the printed form and its copies under the host's symmetry. Any form on an unlike site or along an unlike bond wasn't strained, though it can lie close in energy and have slopes of the other sign.", "notes": ["At the charge 0: Another spin lay close in the search, so the spin is uncertain.", "By the search it can also take the charge -4, -2, -1, +3, +4, +5 and +6, at which it wasn't strained.", "All the methods share a supercell and k-point that needn't have the host's symmetry. Where an unpaired electron has nearly equal orbitals to choose from, that can pick one or turn the dipole."], "host_crystal": {"space_group": "P2_1/c", "a_b_c_Å": {"HSE06": [5.127, 5.174, 5.302], "DD-r²SCAN": [5.102, 5.164, 5.274], "r²SCAN": [5.113, 5.182, 5.295]}, "β_in_HSE06_degrees": 99.6, "volume_per_atom_Å3": {"HSE06": 11.56, "DD-r²SCAN": 11.42, "r²SCAN": 11.53}, "bulk_modulus_GPa": {"HSE06": 209, "DD-r²SCAN": 202, "r²SCAN": 195}, "elastic_constants_in_HSE06_GPa": {"C11": 358, "C12": 180, "C13": 107, "C15": 45, "C22": 421, "C23": 174, "C25": -9, "C33": 305, "C35": 2, "C44": 97, "C46": -11, "C55": 101, "C66": 141}, "band_gap_eV": {"HSE06": 5.72, "DD-r²SCAN": 6.59, "r²SCAN": 4.59}, "gap_under_pressure_meV_per_GPa": {"HSE06": 0.4, "DD-r²SCAN": 7.8, "r²SCAN": 5.4}, "dipole_to_add_per_unit_charge_for_the_conduction_band_in_HSE06_eV": [0.9, 1.7, -2.1, 0.0, -2.7, 0.0]}, "states": [{"charge": 2, "net_spin_μB": 2, "structure_in_HSE06": {"point_group_within_0.04_Å": "-1", "in_words": "One Mo lies between the sites, with 4 O at 2.05 to 2.08 Å, 2 O at 2.37 Å and 2 Hf at 2.57 Å. The largest moments, in μB, are 1.50 on Mo.", "nearest_atoms_Å": ["Mo 0.00 0.00 0.00", "O 0.01 -0.90 1.84", "O -0.01 0.90 -1.84", "O -0.57 1.79 0.90", "O 0.57 -1.78 -0.90", "O 2.08 1.15 -0.08", "O -2.08 -1.15 0.08", "Hf -1.87 0.25 1.74", "Hf 1.87 -0.25 -1.74"]}, "Bader_charges_and_volumes_in_HSE06": "Mo +1.44 e and 12.0 Å³; the perfect host's Hf +2.77 e and 9.8 Å³; the perfect host's O -1.39 e and 12.5 Å³", "elastic_dipole_eV": {"HSE06": [1.3, 18.4, 15.2, 0.3, -4.9, -8.5], "DD-r²SCAN": [0.3, 19.5, 14.1, 0.1, -4.6, -8.9], "r²SCAN": [1.0, 18.8, 14.0, 0.2, -4.5, -8.3]}, "relaxation_volume_Å3": {"HSE06": 8.3, "DD-r²SCAN": 7.7, "r²SCAN": 8.2}, "relaxation_volume_with_the_Fermi_level_at_the_conduction_band_Å3": {"HSE06": 8.5, "DD-r²SCAN": 10.2, "r²SCAN": 9.9}, "slopes_of_the_formation_energy": {"meV_per_%_of_biaxial_strain": {"(0 0 1)": {"HSE06": -73, "DD-r²SCAN": -77, "r²SCAN": -78}}, "meV_per_%_of_strain_under_uniaxial_stress": {"[1 0 0]": {"HSE06": 54, "DD-r²SCAN": 62, "r²SCAN": 54}}}}, {"charge": 1, "net_spin_μB": 1, "structure_in_HSE06": {"point_group_within_0.04_Å": "1", "in_words": "One Mo lies between the sites, with 6 O at 2.10 to 2.23 Å, 3 Hf at 2.59 to 2.71 Å and 2 Hf at 2.86 to 2.87 Å. The host's other largest moves are O by 0.39 Å. The largest moments, in μB, are 0.75 on Mo.", "nearest_atoms_Å": ["Mo 0.00 0.00 0.00", "O 1.37 1.25 -0.98", "O -1.15 -1.26 1.24", "O -1.45 1.58 0.11", "O 0.86 1.21 1.62", "O 1.71 -1.28 -0.61", "O -0.60 -1.61 -1.42", "Hf 0.76 -0.28 -2.46", "Hf 0.24 -2.62 0.37", "Hf 2.58 0.14 0.80", "Hf 0.28 2.83 0.33", "Hf -2.74 0.06 0.83"]}, "Bader_charges_and_volumes_in_HSE06": "Mo +1.08 e and 12.2 Å³", "elastic_dipole_eV": {"HSE06": [15.1, 14.1, 24.0, -3.0, -1.5, 2.2], "DD-r²SCAN": [16.3, 15.4, 25.2, -3.3, -2.0, 2.5], "r²SCAN": [16.0, 15.5, 24.7, -3.1, -1.9, 2.4]}, "relaxation_volume_Å3": {"HSE06": 15.0, "DD-r²SCAN": 17.0, "r²SCAN": 17.2}, "relaxation_volume_with_the_Fermi_level_at_the_conduction_band_Å3": {"HSE06": 15.0, "DD-r²SCAN": 18.2, "r²SCAN": 18.1}, "slopes_of_the_formation_energy": {"meV_per_%_of_biaxial_strain": {"(0 0 1)": {"HSE06": -77, "DD-r²SCAN": -82, "r²SCAN": -86}}, "meV_per_%_of_strain_under_uniaxial_stress": {"[1 0 0]": {"HSE06": -73, "DD-r²SCAN": -93, "r²SCAN": -87}}}}, {"charge": 0, "net_spin_μB": 0, "structure_in_HSE06": {"point_group_within_0.1_Å": "1", "in_words": "One Mo lies between the sites, with 6 O at 2.11 to 2.25 Å and 6 Hf at 2.57 to 2.94 Å. The host's other largest moves are O by 0.44 Å.", "nearest_atoms_Å": ["Mo 0.00 0.00 0.00", "O 1.36 1.26 -1.01", "O -1.15 -1.32 1.24", "O -1.46 1.61 0.08", "O 0.89 1.25 1.64", "O 1.73 -1.31 -0.63", "O -0.59 -1.61 -1.44", "Hf 0.73 -0.26 -2.45", "Hf 2.54 0.08 0.83", "Hf 0.28 -2.60 0.38", "Hf -2.68 0.04 0.81", "Hf 0.29 2.81 0.31", "Hf -0.17 -0.39 2.91"]}, "Bader_charges_and_volumes_in_HSE06": "Mo +0.73 e and 13.0 Å³", "elastic_dipole_eV": {"HSE06": [16.1, 13.1, 23.1, -4.1, 1.0, 0.0], "DD-r²SCAN": [17.8, 14.2, 25.8, -4.5, 0.5, 0.3], "r²SCAN": [17.6, 14.4, 24.6, -4.2, 0.4, 0.2]}, "relaxation_volume_Å3": {"HSE06": 14.5, "DD-r²SCAN": 17.2, "r²SCAN": 17.2}, "slopes_of_the_formation_energy": {"meV_per_%_of_biaxial_strain": {"(0 0 1)": {"HSE06": -76, "DD-r²SCAN": -73, "r²SCAN": -83}}, "meV_per_%_of_strain_under_uniaxial_stress": {"[1 0 0]": {"HSE06": -76, "DD-r²SCAN": -101, "r²SCAN": -95}}}}], "levels": [{"transition": "(+2/+1)", "above_the_valence_band_eV": {"HSE06": 3.48, "DD-r²SCAN": 4.16, "r²SCAN": 2.81}, "growth_of_its_distance_from_the_valence_band_meV_per_GPa": {"HSE06": 41, "DD-r²SCAN": 58, "r²SCAN": 56}, "growth_of_its_distance_from_the_conduction_band_meV_per_GPa": {"HSE06": -41, "DD-r²SCAN": -50, "r²SCAN": -51}}, {"transition": "(+1/0)", "above_the_valence_band_eV": {"HSE06": 4.41, "DD-r²SCAN": 5.0, "r²SCAN": 3.59}, "growth_of_its_distance_from_the_valence_band_meV_per_GPa": {"HSE06": -3, "DD-r²SCAN": 2, "r²SCAN": 0}, "growth_of_its_distance_from_the_conduction_band_meV_per_GPa": {"HSE06": 4, "DD-r²SCAN": 6, "r²SCAN": 5}}], "agreement_of_the_methods": "Each of the defect's volumes and slopes has 3 methods. Of the 14 that aren't close to zero, they agree on every sign, and their range is a median 17% of the largest size. They agree on the order of the charges' volumes.", "series_in_HSE06": {"hydrostatic_pressure": {"volume_change_%": [-1.5, 0.0, 1.5], "pressure_GPa": [3.05, 0.0, -3.16], "band_gap_eV": [5.732, 5.718, 5.723], "charge_+2": {"change_in_formation_energy_meV": [149, 0, -179], "the_same_at_the_conduction_band_meV": [177, 0, -169], "mean_distance_from_Mo_to_its_4_nearest_O_Å": [2.06, 2.064, 2.069]}, "charge_+1": {"change_in_formation_energy_meV": [302, 0, -288], "the_same_at_the_conduction_band_meV": [315, 0, -283], "mean_distance_from_Mo_to_its_6_nearest_O_Å": [2.165, 2.167, 2.17]}, "charge_0": {"change_in_formation_energy_meV": [301, 0, -270], "mean_distance_from_Mo_to_its_6_nearest_O_Å": [2.193, 2.195, 2.199]}, "(+2/+1)_above_the_valence_band_eV": [3.632, 3.48, 3.37], "(+1/0)_above_the_valence_band_eV": [4.407, 4.408, 4.427]}, "biaxial_strain_on_(0 0 1)": {"strain_%": [-2.0, -1.0, 0.0, 1.0, 2.0], "stress_GPa": [-8.91, -4.41, 0.0, 4.24, 8.28], "volume_change_per_unit_strain": 1.08, "band_gap_eV": [5.882, 5.782, 5.718, 5.67, 5.63], "rise_of_the_valence_top_beyond_its_mean_slope_meV": [-37, -8, 0, -7, -28], "charge_+2": {"change_in_formation_energy_meV": [122, 68, 0, -83, -181], "the_same_at_the_conduction_band_meV": [449, 196, 0, -180, -358], "mean_distance_from_Mo_to_its_4_nearest_O_Å": [2.066, 2.065, 2.064, 2.064, 2.064]}, "charge_+1": {"change_in_formation_energy_meV": [114, 68, 0, -84, -180], "the_same_at_the_conduction_band_meV": [277, 132, 0, -132, -268], "mean_distance_from_Mo_to_its_6_nearest_O_Å": [2.148, 2.157, 2.167, 2.176, 2.186]}, "charge_0": {"change_in_formation_energy_meV": [123, 68, 0, -82, -176], "mean_distance_from_Mo_to_its_6_nearest_O_Å": [2.178, 2.186, 2.195, 2.204, 2.214]}, "(+2/+1)_above_the_valence_band_eV": [3.471, 3.479, 3.48, 3.479, 3.481], "(+1/0)_above_the_valence_band_eV": [4.418, 4.409, 4.408, 4.41, 4.412]}, "uniaxial_stress_along_[1 0 0]": {"strain_%": [-1.0, 0.0, 1.0], "stress_GPa": [-2.48, 0.0, 2.59], "volume_change_per_unit_strain": 0.49, "band_gap_eV": [5.737, 5.718, 5.7], "charge_+2": {"change_in_formation_energy_meV": [-56, 0, 45], "the_same_at_the_conduction_band_meV": [-19, 0, 8], "mean_distance_from_Mo_to_its_4_nearest_O_Å": [2.066, 2.064, 2.064]}, "charge_+1": {"change_in_formation_energy_meV": [77, 0, -71], "the_same_at_the_conduction_band_meV": [96, 0, -90], "mean_distance_from_Mo_to_its_6_nearest_O_Å": [2.166, 2.167, 2.168]}, "charge_0": {"change_in_formation_energy_meV": [81, 0, -73], "mean_distance_from_Mo_to_its_6_nearest_O_Å": [2.195, 2.195, 2.196]}, "(+2/+1)_above_the_valence_band_eV": [3.613, 3.48, 3.363], "(+1/0)_above_the_valence_band_eV": [4.412, 4.408, 4.407]}}, "run_times": ["HSE06 relaxation and search for lower states of the perfect supercell, in the DFT code (144 atoms): 42 s on one H200.", "HSE06 relaxation and search for lower states, in the DFT code, 3 runs (145 atoms): 40 to 65 s each on one H100.", "HSE06 relaxations and searches for lower states under strain of the perfect supercell, in the DFT code, 2 runs (144 atoms): 76 to 92 s each on one H200.", "HSE06 relaxations and searches for lower states under strain of the perfect supercell, in the DFT code (144 atoms): 138 s on one H100.", "HSE06 relaxations and searches for lower states under strain, in the DFT code, 3 runs (145 atoms): 280 to 519 s each on one H100.", "DD-r²SCAN relaxation and search for lower states of the perfect supercell, in the DFT code (144 atoms): 56 s on one H200.", "DD-r²SCAN relaxation and search for lower states, in the DFT code, 3 runs (145 atoms): 61 to 90 s each on one H100.", "r²SCAN relaxation and search for lower states of the perfect supercell, in the DFT code (144 atoms): 178 s on 16 vCPUs (AMD EPYC).", "r²SCAN relaxation and search for lower states, in the DFT code, 3 runs (145 atoms): 389 to 696 s each on 16 vCPUs (AMD EPYC, Intel Xeon)."]}